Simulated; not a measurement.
{"formula": "Rb2CeNi3S6", "space_group": "Fmmm", "property": "Bader charges", "method": {"name": "r²SCAN, with Bader's analysis of the density", "program": "our DFT code", "known_error": "In our tests on over 100 crystals, our DFT code's and VASP's mean charges of an element differed by 0.01 e in the median, and by about 0.3 e at most, in perchlorates, where our DFT code's match a calculation with all the electrons."}, "notes": ["A Bader charge is not an oxidation state: in a salt it's usually smaller, and in an alloy it also counts how the atoms share the space.", "Our own script averages the atoms' charges, and gives any maximum of the density on a bond between two like atoms of a non-metal or metalloid to those atoms.", "The remaining notes are on the crystal's structure and ground state.", "r²SCAN leaves the 4f electron of trivalent Ce at the Fermi level, which can make an insulator a metal. A partly filled 4f shell has several states in r²SCAN, and a calculation can end in one that is up to 0.1 eV per atom above the lowest."], "caution": "The crystal's structure or ground state is in some doubt; see the notes after the results.", "values": {"mean_charges_e": {"Rb": 0.85, "Ce": 1.89, "Ni": 0.51, "S": -0.85}, "mean_basin_volumes_Å3": {"Rb": 27.8, "Ce": 18.8, "Ni": 14.2, "S": 28.1}}, "structure": {"cell": {"a": 9.541, "b": 14.47, "c": 16.572}, "sites": [["Rb", "8f", 0.25, 0.25, 0.25], ["Rb", "8h", 0, 0.2094, 0], ["Ce", "8i", 0, 0, 0.3332], ["Ni", "8g", 0.308, 0, 0], ["Ni", "16n", 0.154, 0, 0.1517], ["S", "16m", 0, 0.1037, 0.1925], ["S", "32p", 0.2073, 0.1042, 0.4039]], "relaxed_in": "r²SCAN", "starting_structure": "a guess, made by putting other elements into another crystal's structure, and relaxing or resizing it with learned potentials"}, "ground_state": {"method": "r²SCAN", "program": "our DFT code", "energy_above_hull_meV_per_atom": 4, "magnetic_order": "none"}, "notes_on_the_results": {"notes": ["The remaining notes are on the crystal's structure and ground state.", "At its size, the gap in r²SCAN is typically 20 to 40% too narrow, by our tests, and can be under half the real one.", "Its Ce comes out tetravalent, with no moment, which is doubtful in a compound without N, O, F or Cl: in our tests Ce was trivalent in all 30 such compounds that had a gap and a measured structure, though most of their formulas ask for that. So the real crystal, if it exists, may have moments on Ce, and then a narrower gap or none, whatever the method's usual error."]}, "run_times": {"this_property": ["Our DFT code, r²SCAN single point with Bader charges (24 atoms, 72 k-points): 31 s on 16 vCPUs (Intel Xeon)."]}}